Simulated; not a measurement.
{"series": "Wet etching by F⁻, with no further water molecules: SiF₃ bound to SiH₃ through a bridge", "what_changes": "the bridge", "about": "These values are gathered from the members' own records, and the series may have further members that aren't given here. A pair of members is compared in the methods that have both. The methods disagree on it if two put it in opposite orders, each by more than any stated margin, and it's otherwise too close to tell if one is within that margin. Signs are counted likewise. A percentage is null where the mean size is within the margin. Agreement between methods doesn't show that they're right.", "quantities": [{"quantity": "the free-energy barrier at 25 °C, in kJ/mol, as the largest rise from the separate reactants, their complex or an intermediate", "methods_and_checks": ["Each cluster is a free molecule, whose name gives the bond that breaks after a dash, or as atoms 1 and 2 of its SMILES, and one step's rate isn't a film's etch rate. The functionals' values are def2-TZVPD single points by PySCF 2.15.1, in SMD water unless another continuum is named, on B3LYP-D4's structures, which a learned potential proposed, and with B3LYP-D4's vibrations. Any CCSD(T) is Psi4 1.11's DLPNO, with MP2's correction to the basis limit and ωB97M-V's solvation. The separate reactants are the cluster alone, and the etchant with its waters, each at 1 mol/L but for water, which is pure. Every method's barrier is along the path whose top is the lowest found by ωB97M-V, though it may start from a minimum beside that path, and every method's highest free energy is on that same path, which needn't be the lowest by the other methods. These calculations missed their check against measurements. ωB97M-V's barriers are 13 kJ/mol (17%) off on average for molecules in water, and order 49 of 53 clearly different pairs rightly, but its differences are about as far off as the measured ones are large. Against films' etch rates it's 27 kJ/mol (30%) off for Si, Ge and their compounds, and 44 (54%) too low for metals' oxides. It orders only 24 of 35 clear pairs of films rightly, and wrongly makes nitride faster than silica in dilute HF, and Ge slower than Si in H₂O₂.", "The continuum alone hydrates a small ion too weakly, so with few waters the separate reactants lie too high, by tens of kJ/mol where there are none, and the levels above them are too low. The barrier can still be much higher, with so little water to carry a proton or hydrate the group that leaves."], "members": [{"member": "SiF₃–OSiH₃", "note": "Associative. Its record lists a doubt.", "ωB97M-V": 147.7, "PBE0-D3(BJ)": 145.3, "r²SCAN-D4": 142.6, "LC-ωPBE-D3(BJ)": 154.6, "CCSD(T)": 142.3, "ωB97M-V in C-PCM": 166.8}, {"member": "SiF₃–NHSiH₃", "note": "Associative. Its record lists a doubt.", "ωB97M-V": 220.0, "PBE0-D3(BJ)": 218.8, "r²SCAN-D4": 213.0, "LC-ωPBE-D3(BJ)": 235.0, "CCSD(T)": 210.7, "ωB97M-V in C-PCM": 216.0}, {"member": "SiF₃–N(SiH₃)₂", "note": "Associative. Its record lists a doubt.", "ωB97M-V": 165.2, "PBE0-D3(BJ)": 161.8, "r²SCAN-D4": 154.6, "LC-ωPBE-D3(BJ)": 178.3, "CCSD(T)": 156.0, "ωB97M-V in C-PCM": 164.8}], "agreement": {"margin": 4.0, "all methods": {"on_each_member's_sign": {"agree": 3, "disagree": 0}, "on_each_pair's_order": {"agree": 2, "disagree": 0, "too_close_to_tell": 1}}, "PBE0-D3(BJ) against ωB97M-V": {"on_each_member's_sign": {"agree": 3, "disagree": 0}, "on_each_pair's_order": {"agree": 3, "disagree": 0}, "mean_difference": -2.33, "mean_absolute_difference_as_percent_of_the_mean_size": 1.3, "mean_absolute_difference_in_changes_between_members_as_percent_of_their_mean_size": 3.0}, "r²SCAN-D4 against ωB97M-V": {"on_each_member's_sign": {"agree": 3, "disagree": 0}, "on_each_pair's_order": {"agree": 3, "disagree": 0}, "mean_difference": -7.57, "mean_absolute_difference_as_percent_of_the_mean_size": 4.3, "mean_absolute_difference_in_changes_between_members_as_percent_of_their_mean_size": 7.6}, "LC-ωPBE-D3(BJ) against ωB97M-V": {"on_each_member's_sign": {"agree": 3, "disagree": 0}, "on_each_pair's_order": {"agree": 3, "disagree": 0}, "mean_difference": 11.7, "mean_absolute_difference_as_percent_of_the_mean_size": 6.6, "mean_absolute_difference_in_changes_between_members_as_percent_of_their_mean_size": 11.2}, "CCSD(T) against ωB97M-V": {"on_each_member's_sign": {"agree": 3, "disagree": 0}, "on_each_pair's_order": {"agree": 3, "disagree": 0}, "mean_difference": -7.97, "mean_absolute_difference_as_percent_of_the_mean_size": 4.5, "mean_absolute_difference_in_changes_between_members_as_percent_of_their_mean_size": 5.4}, "ωB97M-V in C-PCM against ωB97M-V": {"on_each_member's_sign": {"agree": 3, "disagree": 0}, "on_each_pair's_order": {"agree": 2, "disagree": 0, "too_close_to_tell": 1}, "mean_difference": 4.9, "mean_absolute_difference_as_percent_of_the_mean_size": 4.4, "mean_absolute_difference_in_changes_between_members_as_percent_of_their_mean_size": 32.0}}}, {"quantity": "the path's highest free energy above the separate reactants at 25 °C, in kJ/mol", "methods_and_checks": ["Each cluster is a free molecule, whose name gives the bond that breaks after a dash, or as atoms 1 and 2 of its SMILES, and one step's rate isn't a film's etch rate. The functionals' values are def2-TZVPD single points by PySCF 2.15.1, in SMD water unless another continuum is named, on B3LYP-D4's structures, which a learned potential proposed, and with B3LYP-D4's vibrations. Any CCSD(T) is Psi4 1.11's DLPNO, with MP2's correction to the basis limit and ωB97M-V's solvation. The separate reactants are the cluster alone, and the etchant with its waters, each at 1 mol/L but for water, which is pure. Every method's barrier is along the path whose top is the lowest found by ωB97M-V, though it may start from a minimum beside that path, and every method's highest free energy is on that same path, which needn't be the lowest by the other methods. These calculations missed their check against measurements. ωB97M-V's barriers are 13 kJ/mol (17%) off on average for molecules in water, and order 49 of 53 clearly different pairs rightly, but its differences are about as far off as the measured ones are large. Against films' etch rates it's 27 kJ/mol (30%) off for Si, Ge and their compounds, and 44 (54%) too low for metals' oxides. It orders only 24 of 35 clear pairs of films rightly, and wrongly makes nitride faster than silica in dilute HF, and Ge slower than Si in H₂O₂.", "The continuum alone hydrates a small ion too weakly, so with few waters the separate reactants lie too high, by tens of kJ/mol where there are none, and the levels above them are too low. The barrier can still be much higher, with so little water to carry a proton or hydrate the group that leaves."], "members": [{"member": "SiF₃–OSiH₃", "ωB97M-V": 33.1, "PBE0-D3(BJ)": 34.8, "r²SCAN-D4": 21.7, "LC-ωPBE-D3(BJ)": 46.6, "CCSD(T)": 28.0, "ωB97M-V in C-PCM": 53.4}, {"member": "SiF₃–NHSiH₃", "ωB97M-V": 104.9, "PBE0-D3(BJ)": 107.8, "r²SCAN-D4": 91.4, "LC-ωPBE-D3(BJ)": 126.5, "CCSD(T)": 94.1, "ωB97M-V in C-PCM": 99.9}, {"member": "SiF₃–N(SiH₃)₂", "ωB97M-V": 48.4, "PBE0-D3(BJ)": 50.6, "r²SCAN-D4": 32.2, "LC-ωPBE-D3(BJ)": 69.4, "CCSD(T)": 40.0, "ωB97M-V in C-PCM": 47.9}], "agreement": {"margin": 4.0, "all methods": {"on_each_member's_sign": {"agree": 3, "disagree": 0}, "on_each_pair's_order": {"agree": 2, "disagree": 1}}, "PBE0-D3(BJ) against ωB97M-V": {"on_each_member's_sign": {"agree": 3, "disagree": 0}, "on_each_pair's_order": {"agree": 3, "disagree": 0}, "mean_difference": 2.27, "mean_absolute_difference_as_percent_of_the_mean_size": 3.6, "mean_absolute_difference_in_changes_between_members_as_percent_of_their_mean_size": 1.7}, "r²SCAN-D4 against ωB97M-V": {"on_each_member's_sign": {"agree": 3, "disagree": 0}, "on_each_pair's_order": {"agree": 3, "disagree": 0}, "mean_difference": -13.7, "mean_absolute_difference_as_percent_of_the_mean_size": 22.0, "mean_absolute_difference_in_changes_between_members_as_percent_of_their_mean_size": 6.7}, "LC-ωPBE-D3(BJ) against ωB97M-V": {"on_each_member's_sign": {"agree": 3, "disagree": 0}, "on_each_pair's_order": {"agree": 3, "disagree": 0}, "mean_difference": 18.7, "mean_absolute_difference_as_percent_of_the_mean_size": 30.1, "mean_absolute_difference_in_changes_between_members_as_percent_of_their_mean_size": 11.3}, "CCSD(T) against ωB97M-V": {"on_each_member's_sign": {"agree": 3, "disagree": 0}, "on_each_pair's_order": {"agree": 3, "disagree": 0}, "mean_difference": -8.1, "mean_absolute_difference_as_percent_of_the_mean_size": 13.0, "mean_absolute_difference_in_changes_between_members_as_percent_of_their_mean_size": 7.9}, "ωB97M-V in C-PCM against ωB97M-V": {"on_each_member's_sign": {"agree": 3, "disagree": 0}, "on_each_pair's_order": {"agree": 2, "disagree": 1}, "mean_difference": 4.93, "mean_absolute_difference_as_percent_of_the_mean_size": 13.8, "mean_absolute_difference_in_changes_between_members_as_percent_of_their_mean_size": 35.2}}}]}